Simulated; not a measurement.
{"material": "P6₃/mmc NbSe₂(0001) on F-43m InP(110)", "family": "metals on semiconductors and insulators", "design": {"substrate": "InP", "film": "NbSe2", "fit": 1}, "method": "One abrupt interface between two stoichiometric slabs in vacuum, at 0 K, with the film strained to the substrate. Indices are on the axes of each space group's standard setting. Each crystal was relaxed beforehand in r²SCAN+rVV10 in VASP. The learned potential PET-MAD ranked its faces and endings, and with D3 chose the arrangement, and but for magnetic metals and some other magnets set the film's thinning and inner displacements and each slab's far face, which DFT holds as they are. r²SCAN+rVV10 in our DFT code (PAW, 480 eV, dipole correction) relaxed up to 6 Å on each side of the interface, and the same atoms of each slab alone, for up to three pairs of endings. The values are those of the pair with the highest work of separation less the cost of its two cuts, which is the potential's less what the bare slabs gain in DFT. Band edges are those of the unstrained bulk crystals in HSE06, plus any spin–orbit shift from r²SCAN in VASP, lined up by the atoms' potentials in each slab's middle, and followed to the interface along any field there.", "check_against_measurements": {"summary": "The barriers were compared with published measurements on 249 pairs, whatever face was measured and with a pair's two barriers related by its measured gap, and were 0.45 eV off for electrons and 0.53 for holes (root mean square), with the largest misses on wide gaps. Their differences between two substrates under one metal beat predicting none, though for electrons only narrowly without the gaps of over 5 eV, but those between two metals on one substrate didn't: they were 0.44 eV off against 0.38, though 70% of those measured at 0.2 eV or more had the right sign. The works were compared with those of 62 pairs, mostly from liquid drops on ceramics or glass and then raised by 28% (the median by which the solid metals' calculated surface energies exceed their liquids' measured surface tensions), and were 0.76 J/m² too high on average, most of all on nitrides, SiC and diamond, and their differences were worse than predicting none (1.04 against 0.54 J/m²). The dipole is unchecked. Where two metals' barriers were calculated to differ by 0.65 eV or more, the measured difference was typically a third of that, so a ranking of metals is the calculation's, and may not hold in real contacts. The 25 electron barriers that were calculated at 0.6 eV or less, with 1.5 eV or more for holes, were 0.5 eV too low on average. About a fifth of the library was added after this comparison: most of its magnets, ordered alloys and semimetals, every crystal of over 24 atoms, and those with Pr, Nd or a noble gas. Eleven electron barriers with those metals, seven of them Cr's, were then 0.77 eV off, or 0.43 without Cr on BN, which was 2.2 eV too low. Three more were stopped unfinished.", "properties": {"electron barrier": {"bar": "missed, with an error in a change of substrate of 0.63 eV, against a bar of 0.40 and 1.31 for predicting no change", "least_change_taken_as_resolved": "0.65 eV"}, "hole barrier": {"bar": "missed, with an error in a change of substrate of 0.80 eV, against a bar of 0.40 and 1.71 for predicting no change", "least_change_taken_as_resolved": "0.8 eV"}}, "failed": {"a barrier's change between two metals on one substrate": "an error of 0.44 eV, against a bar of 0.40 and 0.38 for predicting no change", "work of separation": "an error in a change of 1.04 J/m², against a bar of 0.45 and 0.54 for predicting no change"}}, "known_limit": "Against measurements of liquid metals on crystals with a gap, this method's works of separation did worse than predicting no change. They are those of ideal, clean faces, and can be many times the measured ones, above all on diamond, SiC and nitrides. Our DFT code often warns that a k-mesh, which is shifted off Γ, lacks the crystal's symmetry. For 107 bulk crystals with that warning, the HSE06 gaps were within 0.1 eV of VASP's. Its effect on the slabs is untested.", "warnings": ["Nothing tests how far the two crystals would react in time, or whether this interface could be grown. Other faces, endings or oxygen contents can give very different values."], "substrate": {"formula": "InP", "space_group": "F-43m", "lattice_lengths_A": [5.886, 5.886, 5.886], "face": "(110)", "cells_in_the_ending": 1, "outer_planes_before_relaxing": "InP, InP at 2.1 Å", "on_the_relaxed_bare_face": "each element's outermost atom lies at a depth of 0.0 Å for P and 0.7 Å for In", "hse06_gap_eV": 1.38, "r2scan_rvv10_gap_without_spin_orbit_coupling_eV": 1.06, "spin_orbit_coupling_included": true, "bare_ionisation_energy_eV": 5.61, "bare_electron_affinity_eV": 4.23}, "film": {"formula": "NbSe2", "space_group": "P6_3/mmc", "lattice_lengths_A": [3.467, 3.467, 12.687], "face": "(0001)", "cells_in_the_ending": 1, "outer_planes_before_relaxing": "Se, Nb at 1.7 Å", "on_the_relaxed_bare_face": "each element's outermost atom lies at a depth of 0.0 Å for Se and 1.7 Å for Nb", "note": "The lattice lengths are the unstrained crystal's, and the bare levels the strained film's.", "bare_work_function_eV": 5.76}, "fit": "12 cells of NbSe₂(0001) on 5 of InP(110), with [1-210] along [1-11], in 122.5 Å² and 182 atoms; the film is strained by +0.1% and −2.0% in the plane and +0.6% along its normal", "values": {"electron_barrier_eV": 0.74, "hole_barrier_eV": 0.64, "work_of_separation_J_per_m2": 0.35, "shortest_distance_across_A": 2.4, "interface_dipole_eV": 0.79}, "standard_errors": {}, "definitions": {"electron_barrier_eV": "The substrate's conduction edge less the Fermi level.", "hole_barrier_eV": "The Fermi level less the substrate's valence edge.", "work_of_separation_J_per_m2": "The energy to part the interface into two relaxed slabs, with the film still strained.", "shortest_distance_across_A": "The shortest distance between an atom of the substrate and one of the film.", "interface_dipole_eV": "How far joining raises the film's levels against the substrate's, from where a common vacuum level puts them."}, "search": ["the learned potential PET-MAD, with D3's dispersion, relaxed 32 placings, and has a work of separation of 0.42 J/m² for this one", "InP ends, before relaxing and in one cell of its face, in InP, InP at 2.1 Å", "NbSe₂ ends, before relaxing and in one cell of its face, in Se, Nb at 1.7 Å"], "other_endings": [], "bonding": "shortest distance across 2.40 Å (Se–P, the film's atom first); contacts within 1.17 times their covalent radii and 0.7 Å of both atoms' shortest: Se–P 0.8 per nm² at 2.40 Å, Se–In 1.6 per nm² at 2.83–2.91 Å", "structure": {"cell_A": [[-8.324, 5.886, 0.0], [-4.162, -11.772, 0.0], [0.0, 0.0, 48.0]], "symbols": "In P In P In P In P In P In P In P In P In P In P In P In P In P In P In P In P In P In P In P In P In P In P In P In P In P In P In P In P In P In P In P In P In P In P In P In P In P In P In P In P In P In P In P In P In P In P In P In P In P In P In P In P In P In P In P Se Nb Se Se Nb Se Se Nb Se Se Nb Se Se Nb Se Se Nb Se Se Nb Se Se Nb Se Se Nb Se Se Nb Se Se Nb Se Se Nb Se Se Nb Se Se Nb Se Se Nb Se Se Nb Se Se Nb Se Se Nb Se Se Nb Se Se Nb Se Se Nb Se Se Nb Se Se Nb Se Se Nb Se", "substrate_atoms": 110, "positions_from_the_learned_potential_A": [[-8.33, -6.3, 8.03], [-6.24, -1.65, 7.37], [-6.24, -2.96, 9.59], [-8.32, -4.42, 9.69], [-8.32, -5.91, 11.78], [-6.24, -1.5, 11.72], [-6.24, -2.94, 13.83], [-8.32, -4.41, 13.83], [-8.32, -5.89, 15.91], [-6.24, -1.47, 15.91], [-6.24, -2.94, 17.99], [-8.32, -4.41, 17.99], [-8.32, -5.89, 20.07], [-6.24, -1.47, 20.07], [-6.24, -2.94, 22.15], [-8.32, -4.41, 22.15], [-8.31, -5.9, 24.24], [-6.23, -1.48, 24.22], [-6.28, -2.92, 26.36], [-8.33, -4.43, 26.32], [-8.54, -6.02, 28.29], [-6.27, -1.58, 28.49], [-8.33, -0.42, 8.03], [-6.24, 4.23, 7.37], [-6.24, 2.93, 9.59], [-8.32, 1.47, 9.69], [-8.32, -0.02, 11.78], [-6.24, 4.38, 11.72], [-6.24, 2.94, 13.83], [-8.32, 1.47, 13.83], [-8.32, 0.0, 15.91], [-6.24, 4.41, 15.91], [-6.24, 2.94, 17.99], [-8.32, 1.47, 17.99], [-8.32, 0.0, 20.07], [-6.24, 4.41, 20.07], [-6.24, 2.94, 22.15], [-8.32, 1.47, 22.15], [-8.32, -0.02, 24.22], [-10.42, -7.32, 24.17], [-6.26, 2.94, 26.21], [-8.33, 1.47, 26.27], [-8.32, -0.14, 28.23], [-6.3, 4.17, 28.37], [-4.16, -6.3, 8.03], [-2.08, -1.65, 7.37], [-2.08, -2.96, 9.59], [-4.16, -4.42, 9.69], [-4.16, -5.91, 11.78], [-2.08, -1.5, 11.72], [-2.08, -2.94, 13.83], [-4.16, -4.41, 13.83], [-4.16, -5.89, 15.91], [-2.08, -1.47, 15.91], [-2.08, -2.94, 17.99], [-4.16, -4.41, 17.99], [-4.16, -5.89, 20.07], [-2.08, -1.47, 20.07], [-2.08, -2.94, 22.15], [-4.16, -4.41, 22.15], [-4.18, -5.88, 24.25], [-2.08, -1.48, 24.22], [-2.09, -2.96, 26.31], [-4.2, -4.42, 26.36], [-4.0, -6.07, 28.29], [-2.09, -1.62, 28.43], [-4.16, -0.42, 8.03], [-6.24, -7.54, 7.37], [-6.24, -8.84, 9.59], [-4.16, 1.47, 9.69], [-4.16, -0.02, 11.78], [-6.24, -7.39, 11.72], [-6.24, -8.83, 13.83], [-4.16, 1.47, 13.83], [-4.16, 0.0, 15.91], [-6.24, -7.36, 15.91], [-6.24, -8.83, 17.99], [-4.16, 1.47, 17.99], [-4.16, 0.0, 20.07], [-6.24, -7.36, 20.07], [-6.24, -8.83, 22.15], [-4.16, 1.47, 22.15], [-4.15, 0.0, 24.22], [-6.25, -7.4, 24.31], [-6.25, -8.82, 26.49], [-4.16, 1.5, 26.31], [-4.17, -0.31, 28.06], [-6.28, -7.22, 28.66], [-8.33, 5.47, 8.03], [-10.41, -1.65, 7.37], [-10.4, -2.96, 9.59], [-4.16, -10.31, 9.69], [-8.32, 5.87, 11.78], [-10.4, -1.5, 11.72], [-10.41, -2.94, 13.83], [-4.16, -10.3, 13.83], [0.0, 0.0, 15.91], [-10.41, -1.47, 15.91], [-10.41, -2.94, 17.99], [-4.16, -10.3, 17.99], [0.0, 0.0, 20.07], [-10.41, -1.47, 20.07], [-10.41, -2.94, 22.15], [-4.16, -10.3, 22.15], [-4.19, -11.74, 24.24], [-10.42, -1.46, 24.19], [-10.37, -2.9, 26.29], [-4.15, -10.24, 26.34], [-8.33, 5.56, 28.05], [-10.34, -1.65, 28.44], [-5.58, -9.35, 40.63], [-4.77, -11.15, 38.95], [-5.58, -9.35, 37.29], [-2.54, 0.84, 34.39], [-4.78, -11.1, 32.68], [-2.59, 0.76, 30.97], [-5.23, -5.91, 40.63], [-4.42, -7.72, 38.95], [-5.23, -5.91, 37.29], [-6.35, -7.54, 34.22], [-4.31, -7.74, 32.61], [-6.35, -7.57, 31.03], [-4.88, -2.48, 40.63], [-4.08, -4.29, 38.95], [-4.88, -2.48, 37.29], [-6.05, -4.14, 34.44], [-4.1, -4.22, 32.78], [-5.99, -4.05, 31.01], [-4.54, 0.95, 40.63], [-3.73, -0.85, 38.95], [-4.54, 0.95, 37.29], [-5.67, -0.64, 34.39], [-3.65, -0.82, 32.77], [-5.65, -0.67, 31.19], [-8.35, -7.39, 40.63], [-7.55, -9.19, 38.95], [-8.35, -7.39, 37.29], [-5.31, 2.77, 34.37], [-7.55, -9.24, 32.64], [-5.34, 2.73, 30.98], [-8.0, -3.95, 40.63], [-7.2, -5.76, 38.95], [-8.01, -3.95, 37.29], [-9.14, -5.56, 34.28], [-7.15, -5.66, 32.65], [-9.12, -5.54, 30.99], [-7.66, -0.52, 40.63], [-6.85, -2.32, 38.95], [-7.66, -0.52, 37.29], [-8.82, -2.14, 34.38], [-6.81, -2.34, 32.78], [-8.73, -2.14, 31.05], [-7.31, 2.91, 40.63], [-6.5, 1.11, 38.95], [-7.31, 2.92, 37.29], [-8.47, 1.27, 34.33], [-6.49, 1.19, 32.71], [-8.43, 1.25, 30.93], [-11.13, -5.42, 40.63], [-10.32, -7.23, 38.95], [-11.13, -5.42, 37.29], [-8.09, 4.74, 34.32], [-10.28, -7.25, 32.65], [-8.12, 4.75, 31.05], [-10.78, -1.99, 40.63], [-9.97, -3.79, 38.95], [-10.78, -1.99, 37.29], [-3.58, -9.5, 34.34], [-9.95, -3.7, 32.65], [-3.57, -9.53, 30.92], [-2.11, -4.44, 40.63], [-9.63, -0.36, 38.95], [-2.11, -4.44, 37.29], [-3.25, -6.1, 34.33], [-9.6, -0.37, 32.66], [-3.29, -5.96, 31.04], [-1.76, -1.01, 40.63], [-9.28, 3.07, 38.95], [-1.76, -1.01, 37.29], [-2.85, -2.64, 34.41], [-9.24, 3.09, 32.67], [-2.92, -2.63, 31.1]], "relaxed_positions_A": [[-8.33, -6.3, 8.03], [-6.24, -1.65, 7.37], [-6.24, -2.96, 9.59], [-8.32, -4.42, 9.69], [-8.32, -5.91, 11.78], [-6.24, -1.5, 11.72], [-6.24, -2.94, 13.83], [-8.32, -4.41, 13.83], [-8.32, -5.89, 15.91], [-6.24, -1.47, 15.91], [-6.24, -2.94, 17.99], [-8.32, -4.41, 17.99], [-8.32, -5.89, 20.07], [-6.24, -1.47, 20.07], [-6.24, -2.94, 22.15], [-8.32, -4.41, 22.15], [-8.32, -5.9, 24.24], [-6.23, -1.49, 24.23], [-6.29, -2.94, 26.35], [-8.34, -4.46, 26.35], [-8.59, -6.03, 28.34], [-6.27, -1.59, 28.48], [-8.33, -0.42, 8.03], [-6.24, 4.23, 7.37], [-6.24, 2.93, 9.59], [-8.32, 1.47, 9.69], [-8.32, -0.02, 11.78], [-6.24, 4.38, 11.72], [-6.24, 2.94, 13.83], [-8.32, 1.47, 13.83], [-8.32, 0.0, 15.91], [-6.24, 4.41, 15.91], [-6.24, 2.94, 17.99], [-8.32, 1.47, 17.99], [-8.32, 0.0, 20.07], [-6.24, 4.41, 20.07], [-6.24, 2.94, 22.15], [-8.32, 1.47, 22.15], [-8.32, -0.02, 24.22], [-10.43, -7.32, 24.18], [-6.26, 2.96, 26.23], [-8.33, 1.47, 26.27], [-8.32, -0.15, 28.23], [-6.34, 4.15, 28.41], [-4.16, -6.3, 8.03], [-2.08, -1.65, 7.37], [-2.08, -2.96, 9.59], [-4.16, -4.42, 9.69], [-4.16, -5.91, 11.78], [-2.08, -1.5, 11.72], [-2.08, -2.94, 13.83], [-4.16, -4.41, 13.83], [-4.16, -5.89, 15.91], [-2.08, -1.47, 15.91], [-2.08, -2.94, 17.99], [-4.16, -4.41, 17.99], [-4.16, -5.89, 20.07], [-2.08, -1.47, 20.07], [-2.08, -2.94, 22.15], [-4.16, -4.41, 22.15], [-4.18, -5.88, 24.26], [-2.09, -1.49, 24.23], [-2.1, -2.97, 26.32], [-4.2, -4.43, 26.38], [-3.99, -6.09, 28.31], [-2.07, -1.62, 28.44], [-4.16, -0.42, 8.03], [-6.24, -7.54, 7.37], [-6.24, -8.84, 9.59], [-4.16, 1.47, 9.69], [-4.16, -0.02, 11.78], [-6.24, -7.39, 11.72], [-6.24, -8.83, 13.83], [-4.16, 1.47, 13.83], [-4.16, 0.0, 15.91], [-6.24, -7.36, 15.91], [-6.24, -8.83, 17.99], [-4.16, 1.47, 17.99], [-4.16, 0.0, 20.07], [-6.24, -7.36, 20.07], [-6.24, -8.83, 22.15], [-4.16, 1.47, 22.15], [-4.15, -0.0, 24.22], [-6.25, -7.39, 24.33], [-6.26, -8.82, 26.51], [-4.17, 1.51, 26.3], [-4.16, -0.36, 28.0], [-6.3, -7.2, 28.74], [-8.33, 5.47, 8.03], [-10.41, -1.65, 7.37], [-10.4, -2.96, 9.59], [-4.16, -10.31, 9.69], [-8.32, 5.87, 11.78], [-10.4, -1.5, 11.72], [-10.41, -2.94, 13.83], [-4.16, -10.3, 13.83], [0.0, 0.0, 15.91], [-10.41, -1.47, 15.91], [-10.41, -2.94, 17.99], [-4.16, -10.3, 17.99], [0.0, 0.0, 20.07], [-10.41, -1.47, 20.07], [-10.41, -2.94, 22.15], [-4.16, -10.3, 22.15], [-4.2, -11.74, 24.24], [-10.41, -1.46, 24.2], [-10.34, -2.89, 26.29], [-4.14, -10.2, 26.31], [-8.33, 5.54, 27.93], [-10.32, -1.68, 28.48], [-5.56, -9.38, 40.81], [-4.75, -11.18, 39.13], [-5.56, -9.37, 37.47], [-2.5, 0.79, 34.52], [-4.77, -11.15, 32.77], [-2.54, 0.73, 31.02], [-5.21, -5.94, 40.81], [-4.41, -7.75, 39.13], [-5.21, -5.94, 37.47], [-6.33, -7.57, 34.26], [-4.26, -7.77, 32.7], [-6.32, -7.58, 31.11], [-4.86, -2.51, 40.81], [-4.06, -4.31, 39.13], [-4.86, -2.51, 37.47], [-6.03, -4.12, 34.54], [-4.1, -4.28, 32.88], [-5.96, -4.05, 31.09], [-4.52, 0.93, 40.81], [-3.71, -0.88, 39.13], [-4.52, 0.93, 37.47], [-5.65, -0.69, 34.51], [-3.64, -0.78, 32.84], [-5.63, -0.72, 31.23], [-8.33, -7.41, 40.81], [-7.53, -9.22, 39.13], [-8.33, -7.41, 37.47], [-5.28, 2.76, 34.45], [-7.51, -9.35, 32.75], [-5.29, 2.72, 31.1], [-7.99, -3.98, 40.81], [-7.18, -5.78, 39.13], [-7.99, -3.98, 37.47], [-9.12, -5.59, 34.35], [-7.1, -5.63, 32.75], [-9.08, -5.57, 31.09], [-7.64, -0.55, 40.81], [-6.83, -2.35, 39.13], [-7.64, -0.55, 37.47], [-8.79, -2.17, 34.51], [-6.81, -2.32, 32.85], [-8.7, -2.19, 31.06], [-7.29, 2.89, 40.81], [-6.49, 1.08, 39.13], [-7.29, 2.89, 37.47], [-8.44, 1.25, 34.36], [-6.4, 1.12, 32.79], [-8.41, 1.23, 31.08], [-11.11, -5.45, 40.81], [-10.3, -7.26, 39.13], [-11.11, -5.45, 37.47], [-8.07, 4.72, 34.46], [-10.31, -7.26, 32.76], [-8.09, 4.71, 31.11], [-10.76, -2.02, 40.81], [-9.95, -3.82, 39.13], [-10.76, -2.02, 37.47], [-3.56, -9.54, 34.41], [-9.9, -3.69, 32.73], [-3.54, -9.57, 31.02], [-2.09, -4.47, 40.81], [-9.61, -0.39, 39.13], [-2.09, -4.47, 37.47], [-3.21, -6.12, 34.41], [-9.56, -0.49, 32.74], [-3.24, -6.0, 31.12], [-1.74, -1.04, 40.81], [-9.26, 3.04, 39.13], [-1.74, -1.04, 37.47], [-2.86, -2.65, 34.49], [-9.22, 3.13, 32.78], [-2.91, -2.67, 31.23]], "largest_force_eV_per_A": 0.062}, "run_times": ["structure search with the learned potential PET-MAD and D3 (182 atoms): 274 s on 16 vCPUs (AMD EPYC).", "r²SCAN+rVV10 potentials and edges of a bulk crystal in our DFT code (2 atoms): 13 s on 16 vCPUs (Intel Xeon).", "HSE06 band edges of a bulk crystal in our DFT code (2 atoms): 19 s on 16 vCPUs (Intel Xeon).", "r²SCAN+rVV10 relaxation of a slab in our DFT code, 3 runs (72 to 182 atoms): 48 to 848 s each on 16 vCPUs (AMD EPYC, Intel Xeon).", "r²SCAN+rVV10 single point of a slab in our DFT code (182 atoms): 231 s on 60 vCPUs (AMD EPYC).", "r²SCAN+rVV10 single point of a slab in our DFT code, 2 runs (72 to 110 atoms): 119 to 201 s each on 16 vCPUs (AMD EPYC)."]}